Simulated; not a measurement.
{"formula": "BaAu2O2", "space_group": "I4_1/amd", "property": "effective masses", "method": {"name": "r²SCAN without spin–orbit coupling or phonons, as the bare bands' conductivity masses, averaged over each edge's carriers at 300 K", "program": "The DFT code and BoltzTraP2 26.3.1", "known_error": "In our tests against HSE06 with spin–orbit coupling, r²SCAN's mean masses were 8% off for the electrons of 12 semiconductors and 13% off for the holes of nine, which were mostly too light."}, "notes": ["A carrier's mass is the harmonic mean over directions.", "The distance to the next band is the least at one k-point, among the states within 0.1 eV of the edge.", "Spin–orbit coupling on its heavy atoms can change the masses markedly.", "The remaining notes are on the crystal's structure and ground state.", "In our tests on compounds of Rh, Ir, Pd, Pt or Au with oxygen or a halogen, the gap in r²SCAN was typically 30 to 50% narrower than HSE06's, which may itself be too wide.", "With spin–orbit coupling a gap in r²SCAN is usually too narrow, so it needn't be nearer the real one than the gap without."], "values": {"electron_mass_mₑ": 0.36, "electron_masses_by_direction_mₑ": {"in the ab plane": 0.3, "along c": 0.65}, "electron_density_of_states_mass_mₑ": 0.38, "effective_density_of_conduction_states_at_300_K_per_cm3": 5.8e+18, "conduction_bottom_at": "Γ", "distance_to_the_next_conduction_band_eV": 0.24, "hole_mass_mₑ": 1.4, "hole_masses_by_direction_mₑ": {"in the ab plane": 1.1, "along c": 2.5}, "hole_density_of_states_mass_mₑ": 2.1, "effective_density_of_valence_states_at_300_K_per_cm3": 7.5e+19, "valence_top_at": "Γ", "distance_to_the_next_valence_band_eV": 0.0}, "structure": {"origin_choice": 2, "cell": {"a": 6.009, "c": 10.61}, "sites": [["Ba", "4a", 0, 0.75, 0.125], ["Au", "8d", 0, 0, 0.5], ["O", "8e", 0, 0.25, 0.121]], "relaxed_in": "r²SCAN", "starting_structure": "a guess, made by putting other elements into another crystal's structure, and relaxing or resizing it with learned potentials"}, "ground_state": {"method": "r²SCAN", "program": "dft", "energy_above_hull_meV_per_atom": 77, "magnetic_order": "none"}, "notes_on_the_results": {"notes": ["Two bands meet at the valence top, to within 5 meV."]}, "run_times": {"this_property": ["r²SCAN single point with band energies, 2 runs (10 atoms, 75 k-points): 14 s (bands at 34 k-points) and 23 s (bands at 75 k-points) on 4 vCPUs (Intel Xeon).", "r²SCAN single point with band energies, 4 runs (10 atoms, 75 k-points): from 7 s (bands at 132 k-points) to 14 s (bands at 320 k-points) on 16 vCPUs (Intel Xeon), summing to 44 s.", "BoltzTraP2, band interpolation and Boltzmann transport (10 atoms, 5 bands, 398 irreducible k-points): 13 s on 4 vCPUs (Intel Xeon).", "Together these used 15 vCPU-minutes."]}}